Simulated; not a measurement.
{"formula": "Rb2U3O8(SeO3)2", "space_group": "P-1", "property": "Bader charges", "method": {"name": "r²SCAN, with Bader's analysis of the density", "program": "our DFT code", "known_error": "In our tests on over 100 crystals, our DFT code's and VASP's mean charges of an element differed by 0.01 e in the median, and by about 0.3 e at most, in perchlorates, where our DFT code's match a calculation with all the electrons."}, "notes": ["Sites are numbered by element in the order of the structure's list, and are given only where an element's atoms differ by 0.05 e or more.", "A Bader charge is not an oxidation state: in a salt it's usually smaller, and in an alloy it also counts how the atoms share the space.", "Our own script averages the atoms' charges, and gives any maximum of the density on a bond between two like atoms of a non-metal or metalloid to those atoms.", "The values leave out spin–orbit coupling.", "The remaining notes are on the crystal's structure and ground state.", "Where empty 5f levels set the gap, that in r²SCAN can be far narrower than a hybrid functional's, and we haven't tested it against measurement.", "With spin–orbit coupling a gap in r²SCAN is usually too narrow, so it needn't be nearer the real one than the gap without."], "values": {"mean_charges_e": {"Rb": 0.91, "U": 3.06, "Se": 2.1, "O": -1.08}, "charges_of_unlike_sites_e": {"O1": -0.97, "O2": -1.17, "O3": -1.15, "O4": -1.18, "O5": -1.16, "O6": -0.96, "O7": -0.99}, "mean_basin_volumes_Å3": {"Rb": 27.1, "U": 14.4, "Se": 18.5, "O": 16.6}}, "structure": {"cell": {"a": 7.077, "b": 7.302, "c": 8.463, "alpha": 108.67, "beta": 102.43, "gamma": 100.56}, "sites": [["Rb", "2i", 0.2963, 0.629, 0.1632], ["U", "1a", 0, 0, 0], ["U", "2i", 0.4038, 0.8158, 0.7719], ["Se", "2i", 0.1659, 0.3163, 0.4404], ["O", "2i", 0.0462, 0.2077, 0.9287], ["O", "2i", 0.0441, 0.7352, 0.7282], ["O", "2i", 0.2686, 0.5621, 0.4843], ["O", "2i", 0.2878, 0.197, 0.3042], ["O", "2i", 0.3148, 0.9764, 0.0106], ["O", "2i", 0.3812, 0.0061, 0.6816], ["O", "2i", 0.4169, 0.6099, 0.8461]], "relaxed_in": "r²SCAN", "starting_structure": "a guess, made by putting other elements into another crystal's structure, and relaxing or resizing it with learned potentials"}, "ground_state": {"method": "r²SCAN", "program": "our DFT code", "energy_above_hull_meV_per_atom": 0, "magnetic_order": "none"}, "notes_on_the_results": {"notes": ["The basins leave out 6% of the cell, where the density is under 0.001 electrons per bohr³."]}, "run_times": {"this_property": ["Our DFT code, r²SCAN single point with Bader charges (21 atoms, 120 k-points): 68 s on 16 vCPUs (Intel Xeon)."]}}